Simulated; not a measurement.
{"property": "energy of slip along a plane", "host": "ZnTe", "host_structure": "zinc-blende", "slip": "slip by 1/6[1 1 -2] on (1 1 1), in the glide set", "condition": "+3% of normal strain", "series": ["The slip by 1/6[1 1 -2] on (1 1 1), in the glide set in zinc-blende ZnTe, by normal strain"], "definition": "It's the generalised stacking-fault energy: the excess over the perfect crystal, for each unit of area, as the crystal above a plane slips on that below. Its highest value is the unstable fault energy, and isn't a dislocation's Peierls barrier. On the straight path the atoms and the cell relax only along the normal. No atom relaxes along the vector, and the plane keeps its smallest cell, so a lower route may exist. The strain lies along the normal, with the plane's lattice held. Every functional's energy is at r²SCAN's constant normal stress, and counts the work done against that, which is most of the strain's effect, so their agreement on it says little.", "method": "r²SCAN, with plane waves and PAW, in a leaning periodic cell of 12 atoms with no vacuum, and one slip plane in its 22 Å. The learned potential PET-MAD mapped 99 shifts, up to 0.9 Å to either side of the straight path, in the unstrained neutral crystal. It found no route over 4% lower, and r²SCAN's top fell by under 2% when it was shaken and freed sideways. The plane waves faded out smoothly about a cutoff of 360 eV, with Gaussian smearing of 0.05 eV, and energies are taken to zero width. It was relaxed on 6×6×1 k-points, and its energy is on 11×11×1. The DFT code's search for lower electronic states ran on each final structure, and included magnetic ones. HSE06, PBEsol and LDA repeated the highest points and the end as single points on r²SCAN's structures, at 300, 300 and 300 eV. The structures were scaled by 0.992 for PBEsol and 0.981 for LDA, which brings the pure host to that functional's own volume. HSE06 took the coarser mesh, and its energies add r²SCAN's change from that to the finer one. There is no spin–orbit coupling, and no vibration or temperature. Neighbours are listed out to 3.23 Å, or to 1.22 times the nearest one's distance if that is more.", "known_errors": "The energy of slip hasn't been checked against measurements. Cells half as long again moved six curves' tops by 0.3% on average. A search on a wider grid, with about four times the points, found no lower unbroken path for any of 20 curves drawn at random. The effect of strain or of carriers hasn't been checked against measurements.", "geometry_r2SCAN": {"vector_in_the_printed_cells_ang": [2.162, 1.248, 0.0], "its_length_ang": 2.496, "gap_between_the_atomic_planes_ang": 0.938}, "straight_path": {"highest_energy_mJ_per_m2": {"r2SCAN": 539, "HSE06": 534, "PBEsol": 579, "LDA": 637}, "its_share_of_the_vector": 0.5, "steepest_slope_r2SCAN_GPa": 7.39, "curve_r2SCAN": {"share_of_the_vector": [0.1, 0.2, 0.3, 0.4, 0.5, 0.6, 0.7, 0.8, 0.9, 1.0], "energy_mJ_per_m2": [101, 281, 427, 511, 539, 514, 432, 289, 114], "restoring_stress_GPa": [6.73, 6.95, 4.63, 2.19, 0.04, -2.09, -4.5, -6.78, -6.58, 0.0], "expansion_along_the_normal_ang": [0.05, 0.13, 0.21, 0.26, 0.28, 0.26, 0.22, 0.14, 0.07, 0.02], "gap_on_the_mesh_eV": [1.99, 1.68, 1.44, 1.31, 1.26, 1.31, 1.44, 1.68, 1.97, 2.16], "shortest_distance_across_the_plane_ang": ["Te–Zn 2.58", "Te–Zn 2.54", "Te–Zn 2.53", "Te–Zn 2.52", "Te–Zn 2.52", "Te–Zn 2.52", "Te–Zn 2.53", "Te–Zn 2.55", "Te–Zn 2.58", "Te–Zn 2.67"]}, "at_the_highest_point_r2SCAN": {"on_the_coarser_mesh_mJ_per_m2": 538, "nearest_inequivalent_atoms": [{"element": "Te", "height_ang": -4.26, "neighbours_ang": "3 Zn at 2.667, 1 Zn at 2.684", "bader_charge_e": -0.6}, {"element": "Zn", "height_ang": -3.32, "neighbours_ang": "3 Te at 2.667, 1 Te at 2.674", "bader_charge_e": 0.63}, {"element": "Te", "height_ang": -0.65, "neighbours_ang": "2 Zn at 2.522, 1 Zn at 2.674", "bader_charge_e": -0.65}, {"element": "Zn", "height_ang": 0.65, "neighbours_ang": "2 Te at 2.522, 1 Te at 2.651", "bader_charge_e": 0.61}, {"element": "Te", "height_ang": 3.3, "neighbours_ang": "1 Zn at 2.651, 3 Zn at 2.670", "bader_charge_e": -0.61}, {"element": "Zn", "height_ang": 4.25, "neighbours_ang": "3 Te at 2.670, 1 Te at 2.684", "bader_charge_e": 0.62}], "cell_ang": [[4.323, 0.0, 0.0], [2.162, 3.744, 0.0], [1.081, 0.624, 22.097]], "atoms_ang": ["Zn 2.162 1.248 0.376", "Te 2.162 1.248 3.061", "Zn 4.323 2.496 4.010", "Te 4.323 2.496 6.694", "Zn 6.485 3.744 7.634", "Te 6.485 3.744 10.308", "Zn 3.243 1.872 11.608", "Te 3.243 1.872 14.259", "Zn 5.404 3.120 15.207", "Te 5.404 3.120 17.891", "Zn 1.081 0.624 18.840", "Te 1.081 0.624 21.525"]}}, "perfect_crystal_r2SCAN": {"space_group": "F-43m (216)", "unstrained_cell_to_which_the_indices_refer": {"a_ang": 6.114, "b_ang": 6.114, "c_ang": 6.114, "alpha": 90.0, "beta": 90.0, "gamma": 90.0}, "bulk_modulus_at_fixed_shape_and_sites_GPa": 50, "unstrained_gap_eV": 1.8, "stress_xx_yy_zz_GPa_tension_positive": [0.7, 0.7, 2.6], "atoms": [{"element": "Zn", "neighbours_ang": "3 Te at 2.667, 1 Te at 2.698", "bader_charge_e": 0.62}, {"element": "Te", "neighbours_ang": "3 Zn at 2.667, 1 Zn at 2.698", "bader_charge_e": -0.62}]}, "run_times": ["r²SCAN relaxation of the perfect crystal, in the DFT code (2 atoms): 9 s on 8 vCPUs (AMD EPYC).", "a search of paths of slip on the learned potential PET-MAD (8 atoms): 20 s on 16 vCPUs (AMD EPYC).", "r²SCAN single points of the perfect crystal, in the DFT code (12 atoms): 23 s on 8 vCPUs (Intel Xeon).", "r²SCAN relaxations and single points along a slip, in the DFT code, 2 runs (12 atoms): 47 to 297 s each on 16 vCPUs (Intel Xeon 6975P-C).", "HSE06 single points on r²SCAN's structures, in the DFT code (12 atoms): 203 s on 16 vCPUs (Intel Xeon).", "PBEsol search for the perfect crystal's volume, in the DFT code (2 atoms): 5 s on 8 vCPUs (AMD EPYC).", "PBEsol single points on r²SCAN's structures, in the DFT code (12 atoms): 36 s on 16 vCPUs (Intel Xeon 6975P-C).", "LDA search for the perfect crystal's volume, in the DFT code (2 atoms): 3 s on 8 vCPUs (AMD EPYC).", "LDA single points on r²SCAN's structures, in the DFT code (12 atoms): 32 s on 16 vCPUs (Intel Xeon 6975P-C)."]}